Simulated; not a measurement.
{"material": "P-6m2 ZrTe(11-20) on P6₃/mmc BN(0001)", "family": "metals on semiconductors and insulators", "design": {"substrate": "BN", "film": "ZrTe", "fit": 1}, "method": "One abrupt interface between two stoichiometric slabs in vacuum, at 0 K, with the film strained to the substrate. Indices are on the axes of each space group's standard setting. Each crystal was relaxed beforehand in r²SCAN+rVV10 in VASP. The learned potential PET-MAD ranked its faces and endings, and with D3 chose the arrangement, and but for magnetic metals and some other magnets set the film's thinning and inner displacements and each slab's far face, which DFT holds as they are. r²SCAN+rVV10 in our DFT code (PAW, 480 eV, dipole correction) relaxed up to 6 Å on each side of the interface, and the same atoms of each slab alone, for up to three pairs of endings. The values are those of the pair with the highest work of separation less the cost of its two cuts, which is the potential's less what the bare slabs gain in DFT. Band edges are those of the unstrained bulk crystals in HSE06, plus any spin–orbit shift from r²SCAN in VASP, lined up by the atoms' potentials in each slab's middle, and followed to the interface along any field there.", "check_against_measurements": {"summary": "The barriers were compared with published measurements on 249 pairs, whatever face was measured and with a pair's two barriers related by its measured gap, and were 0.45 eV off for electrons and 0.53 for holes (root mean square), with the largest misses on wide gaps. Their differences between two substrates under one metal beat predicting none, though for electrons only narrowly without the gaps of over 5 eV, but those between two metals on one substrate didn't: they were 0.44 eV off against 0.38, though 70% of those measured at 0.2 eV or more had the right sign. The works were compared with those of 62 pairs, mostly from liquid drops on ceramics or glass and then raised by 28% (the median by which the solid metals' calculated surface energies exceed their liquids' measured surface tensions), and were 0.76 J/m² too high on average, most of all on nitrides, SiC and diamond, and their differences were worse than predicting none (1.04 against 0.54 J/m²). The dipole is unchecked. Where two metals' barriers were calculated to differ by 0.65 eV or more, the measured difference was typically a third of that, so a ranking of metals is the calculation's, and may not hold in real contacts. The 25 electron barriers that were calculated at 0.6 eV or less, with 1.5 eV or more for holes, were 0.5 eV too low on average. About a fifth of the library was added after this comparison: most of its magnets, ordered alloys and semimetals, every crystal of over 24 atoms, and those with Pr, Nd or a noble gas. Eleven electron barriers with those metals, seven of them Cr's, were then 0.77 eV off, or 0.43 without Cr on BN, which was 2.2 eV too low. Three more were stopped unfinished.", "properties": {"electron barrier": {"bar": "missed, with an error in a change of substrate of 0.63 eV, against a bar of 0.40 and 1.31 for predicting no change", "least_change_taken_as_resolved": "0.65 eV"}, "hole barrier": {"bar": "missed, with an error in a change of substrate of 0.80 eV, against a bar of 0.40 and 1.71 for predicting no change", "least_change_taken_as_resolved": "0.8 eV"}}, "failed": {"a barrier's change between two metals on one substrate": "an error of 0.44 eV, against a bar of 0.40 and 0.38 for predicting no change", "work of separation": "an error in a change of 1.04 J/m², against a bar of 0.45 and 0.54 for predicting no change"}}, "known_limit": "Against measurements of liquid metals on crystals with a gap, this method's works of separation did worse than predicting no change. They are those of ideal, clean faces, and can be many times the measured ones, above all on diamond, SiC and nitrides.", "warnings": ["Nothing tests how far the two crystals would react in time, or whether this interface could be grown. Other faces, endings or oxygen contents can give very different values."], "substrate": {"formula": "BN", "space_group": "P6_3/mmc", "lattice_lengths_A": [2.502, 2.502, 6.471], "face": "(0001)", "cells_in_the_ending": 1, "outer_planes_before_relaxing": "BN, BN at 3.2 Å", "on_the_relaxed_bare_face": "each element's outermost atom lies at a depth of 0.0 Å for B and 0.0 Å for N", "hse06_gap_eV": 5.52, "r2scan_rvv10_gap_without_spin_orbit_coupling_eV": 4.72, "spin_orbit_coupling_included": false, "bare_ionisation_energy_eV": 6.58, "bare_electron_affinity_eV": 1.07}, "film": {"formula": "ZrTe", "space_group": "P-6m2", "lattice_lengths_A": [3.785, 3.785, 3.873], "face": "(11-20)", "cells_in_the_ending": 1, "outer_planes_before_relaxing": "ZrTe, ZrTe at 1.9 Å", "on_the_relaxed_bare_face": "each element's outermost atom lies at a depth of 0.0 Å for Te and 0.9 Å for Zr", "note": "The lattice lengths are the unstrained crystal's, and the bare levels the strained film's.", "bare_work_function_eV": 3.72}, "fit": "2 cells of ZrTe(11-20) on 9 of BN(0001), with [1-10-1] along [11-20], in 48.8 Å² and 136 atoms; the film is strained by −0.8% and −3.1% in the plane and +2.1% along its normal", "values": {"electron_barrier_eV": 2.35, "hole_barrier_eV": 3.17, "work_of_separation_J_per_m2": 0.29, "shortest_distance_across_A": 3.48, "interface_dipole_eV": 0.3}, "standard_errors": {}, "definitions": {"electron_barrier_eV": "The substrate's conduction edge less the Fermi level.", "hole_barrier_eV": "The Fermi level less the substrate's valence edge.", "work_of_separation_J_per_m2": "The energy to part the interface into two relaxed slabs, with the film still strained.", "shortest_distance_across_A": "The shortest distance between an atom of the substrate and one of the film.", "interface_dipole_eV": "How far joining raises the film's levels against the substrate's, from where a common vacuum level puts them."}, "search": ["the learned potential PET-MAD, with D3's dispersion, relaxed 32 placings, and has a work of separation of 0.31 J/m² for this one", "BN ends, before relaxing and in one cell of its face, in BN, BN at 3.2 Å", "ZrTe ends, before relaxing and in one cell of its face, in ZrTe, ZrTe at 1.9 Å"], "other_endings": [], "bonding": "shortest distance across 3.48 Å (Te–B, the film's atom first); contacts within 1.17 times their covalent radii and 0.7 Å of both atoms' shortest: none", "structure": {"cell_A": [[7.507, 0.0, 0.0], [-3.753, 6.501, 0.0], [0.0, 0.0, 46.08]], "symbols": "B N B N B N B N B N B N B N B N B N B N B N B N B N B N B N B N B N B N B N B N B N B N B N B N B N B N B N B N B N B N B N B N B N B N B N B N B N B N B N B N B N B N B N B N B N B N B N B N B N B N B N B N B N B N Zr Te Zr Te Zr Te Zr Te Zr Te Zr Te Zr Te Zr Te Zr Te Zr Te Zr Te Zr Te Zr Te Zr Te", "substrate_atoms": 108, "positions_from_the_learned_potential_A": [[0.02, 1.44, 6.91], [1.27, 0.72, 6.91], [1.24, 0.71, 10.24], [-0.01, 1.44, 10.24], [0.0, 1.44, 13.61], [1.25, 0.72, 13.61], [1.25, 0.72, 16.84], [0.0, 1.44, 16.84], [0.0, 1.45, 20.2], [1.25, 0.73, 20.2], [1.24, 0.72, 23.55], [-0.01, 1.45, 23.58], [-1.23, 3.61, 6.91], [0.02, 2.89, 6.91], [-0.01, 2.88, 10.24], [-1.26, 3.6, 10.24], [-1.25, 3.61, 13.61], [0.0, 2.89, 13.61], [0.0, 2.89, 16.84], [-1.25, 3.61, 16.84], [-1.25, 3.62, 20.2], [0.0, 2.89, 20.2], [-0.01, 2.89, 23.53], [-1.26, 3.61, 23.46], [-2.49, 5.78, 6.91], [-1.23, 5.06, 6.91], [-1.26, 5.05, 10.24], [-2.51, 5.77, 10.24], [-2.5, 5.78, 13.61], [-1.25, 5.06, 13.61], [-1.25, 5.06, 16.84], [-2.5, 5.78, 16.84], [-2.5, 5.78, 20.2], [-1.25, 5.06, 20.2], [-1.26, 5.06, 23.49], [-2.51, 5.78, 23.52], [2.52, 1.44, 6.91], [3.77, 0.72, 6.91], [3.74, 0.71, 10.24], [2.49, 1.44, 10.24], [2.5, 1.44, 13.61], [3.75, 0.72, 13.61], [3.75, 0.72, 16.84], [2.5, 1.44, 16.84], [2.5, 1.45, 20.2], [3.76, 0.73, 20.19], [3.74, 0.73, 23.49], [2.49, 1.45, 23.52], [1.27, 3.61, 6.91], [2.52, 2.89, 6.91], [2.49, 2.88, 10.24], [1.24, 3.6, 10.24], [1.25, 3.61, 13.61], [2.5, 2.89, 13.61], [2.5, 2.89, 16.84], [1.25, 3.61, 16.84], [1.25, 3.62, 20.2], [2.5, 2.89, 20.2], [2.49, 2.89, 23.55], [1.24, 3.62, 23.56], [0.02, 5.78, 6.91], [1.27, 5.06, 6.91], [1.24, 5.05, 10.24], [-0.01, 5.77, 10.24], [0.0, 5.78, 13.61], [1.25, 5.06, 13.61], [1.25, 5.06, 16.84], [0.0, 5.78, 16.84], [0.0, 5.78, 20.2], [1.25, 5.06, 20.2], [1.24, 5.06, 23.53], [-0.01, 5.78, 23.49], [5.02, 1.44, 6.91], [6.27, 0.72, 6.91], [6.25, 0.71, 10.24], [4.99, 1.44, 10.24], [5.0, 1.44, 13.61], [6.26, 0.72, 13.61], [6.26, 0.72, 16.84], [5.0, 1.44, 16.84], [5.01, 1.45, 20.2], [6.26, 0.73, 20.2], [6.24, 0.73, 23.53], [5.0, 1.45, 23.46], [3.77, 3.61, 6.91], [5.02, 2.89, 6.91], [5.0, 2.88, 10.24], [3.74, 3.6, 10.24], [3.75, 3.61, 13.61], [5.0, 2.89, 13.61], [5.0, 2.89, 16.84], [3.75, 3.61, 16.84], [3.76, 3.62, 20.2], [5.01, 2.89, 20.19], [5.0, 2.89, 23.49], [3.74, 3.61, 23.54], [2.52, 5.78, 6.91], [3.77, 5.06, 6.91], [3.74, 5.05, 10.24], [2.49, 5.77, 10.24], [2.5, 5.78, 13.61], [3.75, 5.06, 13.61], [3.75, 5.06, 16.84], [2.5, 5.78, 16.84], [2.5, 5.78, 20.2], [3.76, 5.06, 20.2], [3.75, 5.06, 23.55], [2.49, 5.78, 23.56], [1.5, 4.96, 38.3], [-1.18, 4.34, 39.17], [-0.86, 6.32, 36.91], [3.77, 5.82, 36.8], [1.89, 4.73, 34.87], [-0.94, 4.2, 34.91], [-0.89, 6.34, 32.96], [3.78, 5.81, 32.96], [1.89, 4.73, 31.04], [-0.94, 4.2, 31.02], [-0.86, 6.32, 29.03], [3.76, 5.82, 29.1], [-0.4, 1.72, 27.62], [-1.2, 4.35, 26.8], [-0.38, 1.71, 38.3], [4.45, 1.09, 39.17], [4.77, 3.07, 36.91], [1.89, 2.57, 36.8], [0.01, 1.48, 34.87], [4.69, 0.95, 34.91], [4.74, 3.09, 32.96], [1.9, 2.56, 32.96], [0.01, 1.48, 31.04], [4.69, 0.95, 31.02], [4.76, 3.07, 29.03], [1.89, 2.57, 29.1], [1.49, 4.97, 27.6], [4.42, 1.1, 26.8]], "relaxed_positions_A": [[0.02, 1.44, 6.91], [1.27, 0.72, 6.91], [1.24, 0.71, 10.24], [-0.01, 1.44, 10.24], [0.0, 1.44, 13.61], [1.25, 0.72, 13.61], [1.25, 0.72, 16.84], [0.0, 1.44, 16.84], [0.0, 1.45, 20.16], [1.25, 0.73, 20.16], [1.24, 0.73, 23.48], [-0.01, 1.45, 23.5], [-1.23, 3.61, 6.91], [0.02, 2.89, 6.91], [-0.01, 2.88, 10.24], [-1.26, 3.6, 10.24], [-1.25, 3.61, 13.61], [0.0, 2.89, 13.61], [0.0, 2.89, 16.84], [-1.25, 3.61, 16.84], [-1.25, 3.62, 20.16], [0.0, 2.89, 20.16], [-0.01, 2.9, 23.46], [-1.26, 3.62, 23.41], [-2.49, 5.78, 6.91], [-1.23, 5.06, 6.91], [-1.26, 5.05, 10.24], [-2.51, 5.77, 10.24], [-2.5, 5.78, 13.61], [-1.25, 5.06, 13.61], [-1.25, 5.06, 16.84], [-2.5, 5.78, 16.84], [-2.5, 5.78, 20.16], [-1.25, 5.06, 20.16], [-1.26, 5.06, 23.44], [-2.52, 5.79, 23.46], [2.52, 1.44, 6.91], [3.77, 0.72, 6.91], [3.74, 0.71, 10.24], [2.49, 1.44, 10.24], [2.5, 1.44, 13.61], [3.75, 0.72, 13.61], [3.75, 0.72, 16.84], [2.5, 1.44, 16.84], [2.5, 1.45, 20.16], [3.75, 0.73, 20.16], [3.74, 0.73, 23.44], [2.49, 1.45, 23.46], [1.27, 3.61, 6.91], [2.52, 2.89, 6.91], [2.49, 2.88, 10.24], [1.24, 3.6, 10.24], [1.25, 3.61, 13.61], [2.5, 2.89, 13.61], [2.5, 2.89, 16.84], [1.25, 3.61, 16.84], [1.25, 3.62, 20.16], [2.5, 2.89, 20.16], [2.49, 2.89, 23.48], [1.24, 3.62, 23.5], [0.02, 5.78, 6.91], [1.27, 5.06, 6.91], [1.24, 5.05, 10.24], [-0.01, 5.77, 10.24], [0.0, 5.78, 13.61], [1.25, 5.06, 13.61], [1.25, 5.06, 16.84], [0.0, 5.78, 16.84], [-0.0, 5.78, 20.16], [1.25, 5.06, 20.16], [1.24, 5.06, 23.48], [-0.01, 5.79, 23.44], [5.02, 1.44, 6.91], [6.27, 0.72, 6.91], [6.25, 0.71, 10.24], [4.99, 1.44, 10.24], [5.0, 1.44, 13.61], [6.26, 0.72, 13.61], [6.26, 0.72, 16.84], [5.0, 1.44, 16.84], [5.0, 1.45, 20.16], [6.26, 0.73, 20.16], [6.24, 0.73, 23.46], [4.99, 1.45, 23.4], [3.77, 3.61, 6.91], [5.02, 2.89, 6.91], [5.0, 2.88, 10.24], [3.74, 3.6, 10.24], [3.75, 3.61, 13.61], [5.0, 2.89, 13.61], [5.0, 2.89, 16.84], [3.75, 3.61, 16.84], [3.75, 3.62, 20.16], [5.0, 2.89, 20.16], [4.99, 2.9, 23.42], [3.74, 3.62, 23.47], [2.52, 5.78, 6.91], [3.77, 5.06, 6.91], [3.74, 5.05, 10.24], [2.49, 5.77, 10.24], [2.5, 5.78, 13.61], [3.75, 5.06, 13.61], [3.75, 5.06, 16.84], [2.5, 5.78, 16.84], [2.5, 5.78, 20.16], [3.75, 5.06, 20.16], [3.74, 5.06, 23.48], [2.49, 5.79, 23.5], [1.48, 4.97, 38.33], [-1.2, 4.35, 39.2], [-0.88, 6.33, 36.95], [3.75, 5.83, 36.84], [1.87, 4.74, 34.91], [-0.96, 4.21, 34.95], [-0.91, 6.35, 32.99], [3.76, 5.82, 32.99], [1.9, 4.72, 31.04], [-0.94, 4.2, 31.06], [-0.85, 6.32, 29.08], [3.79, 5.8, 29.12], [-0.4, 1.71, 27.68], [-1.2, 4.35, 26.84], [-0.4, 1.72, 38.33], [4.43, 1.1, 39.2], [4.75, 3.08, 36.95], [1.87, 2.58, 36.84], [-0.01, 1.49, 34.91], [4.67, 0.96, 34.95], [4.72, 3.1, 32.99], [1.89, 2.57, 32.99], [0.03, 1.47, 31.04], [4.69, 0.95, 31.06], [4.77, 3.06, 29.08], [1.91, 2.55, 29.11], [1.48, 4.97, 27.68], [4.43, 1.1, 26.83]], "largest_force_eV_per_A": 0.037}, "run_times": ["structure search with the learned potential PET-MAD and D3 (136 atoms): 808 s on 16 vCPUs (AMD EPYC).", "r²SCAN+rVV10 potentials and edges of a bulk crystal in our DFT code (4 atoms): 3 s on 16 vCPUs (AMD EPYC).", "HSE06 band edges of a bulk crystal in our DFT code (4 atoms): 4 s on 16 vCPUs (AMD EPYC).", "r²SCAN+rVV10 relaxation of a slab in our DFT code, 3 runs (28 to 136 atoms): 44 to 353 s each on 16 vCPUs (AMD EPYC, Intel Xeon).", "r²SCAN+rVV10 single point of a slab in our DFT code, 3 runs (28 to 136 atoms): 26 to 232 s each on 16 vCPUs (AMD EPYC)."]}